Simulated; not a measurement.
{"formula": "NaRaTiNbO6", "space_group": "F-43m", "property": "effective masses", "method": {"name": "r²SCAN without spin–orbit coupling or phonons, as the bare bands' conductivity masses, averaged over each edge's carriers at 300 K", "program": "The DFT code and BoltzTraP2 26.3.1", "known_error": "In our tests against HSE06 with spin–orbit coupling, r²SCAN's mean masses were 8% off for the electrons of 12 semiconductors and 13% off for the holes of nine, which were mostly too light."}, "notes": ["The distance to the next band is the least at one k-point, among the states within 0.1 eV of the edge.", "Spin–orbit coupling on its heavy atoms can change the masses markedly.", "The remaining notes are on the crystal's structure and ground state.", "Nearly all the compounds of Ra from which the hull is built are copies of like elements' compounds, so a missing competing phase is likelier than usual.", "The gap in r²SCAN is typically 20 to 30% too narrow, by our tests."], "structure": {"cell": {"a": 8}, "sites": [["Na", "4a", 0, 0, 0], ["Ra", "4b", 0.5, 0.5, 0.5], ["Ti", "4c", 0.25, 0.25, 0.25], ["Nb", "4d", 0.75, 0.75, 0.75], ["O", "24g", 0.0009, 0.25, 0.25]], "relaxed_in": "r²SCAN", "starting_structure": "a guess, made by putting other elements into another crystal's structure, with its cell estimated from like compounds, by learned potentials and a fit to DFT's volumes"}, "values": {"electron_mass_mₑ": 0.6, "electron_density_of_states_mass_mₑ": 2.7, "effective_density_of_conduction_states_at_300_K_per_cm3": 1.1e+20, "conduction_bottom_at": "Γ", "distance_to_the_next_conduction_band_eV": 0.0, "hole_mass_mₑ": 2.2, "hole_density_of_states_mass_mₑ": 9.6, "effective_density_of_valence_states_at_300_K_per_cm3": 7.5e+20, "valence_top_at": "Γ", "distance_to_the_next_valence_band_eV": 0.0}, "ground_state": {"method": "r²SCAN", "program": "dft", "energy_above_hull_meV_per_atom": 53, "magnetic_order": "none"}, "notes_on_the_results": {"notes": ["Three bands meet at the conduction bottom, to within 5 meV.", "Three bands meet at the valence top, to within 5 meV."]}, "run_times": {"this_property": ["r²SCAN single point with band energies, 3 runs (10 atoms, 4×4×4 k-mesh): from 14 s (bands at 22 k-points) to 45 s (bands at 168 k-points) on 4 vCPUs (Intel Xeon), summing to 94 s.", "r²SCAN single point with band energies, 3 runs (10 atoms, 4×4×4 k-mesh): from 7 s (bands at 320 k-points) to 26 s (bands at 222 k-points) on 16 vCPUs, summing to 41 s.", "BoltzTraP2, band interpolation and Boltzmann transport (10 atoms, 9 bands, 509 irreducible k-points): 19 s on 4 vCPUs (Intel Xeon).", "Together these used 18 vCPU-minutes."]}}